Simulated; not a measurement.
{"property": "energy of slip along a plane", "host": "Cu3Pd", "host_structure": "L1₂", "slip": "slip by 1/2[1 -1 0] on (1 1 1)", "series": ["The slip by 1/2[1 -1 0] on (1 1 1) in L1₂ crystals", "Slip in L1₂ Cu3Pd"], "definition": "It's the generalised stacking-fault energy: the excess over the perfect crystal, for each unit of area, as the crystal above a plane slips on that below. Its highest value is the unstable fault energy, and isn't a dislocation's Peierls barrier. On the straight path the atoms and the cell relax only along the normal. On the free path they also relax sideways, at right angles to the vector. No atom relaxes along the vector, and the plane keeps its smallest cell, so a lower route may exist. Where the plane has unlike gaps between its layers of atoms, the curve is for one of them, which the structure shows.", "method": "r²SCAN, with plane waves and PAW, in a leaning periodic cell of 40 atoms with no vacuum, and one slip plane in its 21 Å. The learned potential PET-MAD mapped 99 shifts, up to 0.9 Å to either side of the straight path. Its lowest route gave the free path's starts. The plane waves faded out smoothly about a cutoff of 450 eV, with Gaussian smearing of 0.2 eV, and energies are taken to zero width. It was relaxed on 7×7×2 k-points, and its energy is on 11×11×2. The DFT code's search for lower electronic states ran on each final structure, on the coarser mesh, and included magnetic ones. PBEsol, RPBE and LDA repeated the highest points and the end as single points on r²SCAN's structures, at 360, 360 and 360 eV. The structures were scaled by 0.995 for PBEsol, 1.024 for RPBE and 0.984 for LDA, which brings the pure host to that functional's own volume. There is no spin–orbit coupling, and no vibration or temperature. Neighbours are listed out to 3.17 Å, or to 1.22 times the nearest one's distance if that is more.", "known_errors": "The energy of slip hasn't been checked against measurements. Cells half as long again moved six curves' tops by 0.3% on average. A search on a wider grid, with about four times the points, found no lower unbroken path for any of 20 curves drawn at random.", "geometry_r2SCAN": {"vector_in_the_printed_cells_ang": [-1.298, 2.249, 0.0], "its_length_ang": 2.597, "gap_between_the_atomic_planes_ang": 2.12}, "straight_path": {"highest_energy_mJ_per_m2": {"r2SCAN": 566, "PBEsol": 608, "RPBE": 482, "LDA": 637}, "agreement": "The methods agree on the sign. They span 155, or 27% of their mean size.", "its_share_of_the_vector": 0.5, "steepest_slope_r2SCAN_GPa": 6.87, "curve_r2SCAN": {"share_of_the_vector": [0.1, 0.2, 0.3, 0.4, 0.5, 0.6, 0.7, 0.8, 0.9, 1.0], "energy_mJ_per_m2": [65.8, 224, 394, 517, 566, 535, 427, 267, 109, 41.1], "restoring_stress_GPa": [4.84, 6.87, 5.99, 3.48, 0.41, -2.69, -5.39, -6.62, -4.89, 0.0], "expansion_along_the_normal_ang": [0.02, 0.08, 0.13, 0.17, 0.18, 0.17, 0.13, 0.08, 0.03, 0.01], "shortest_distance_across_the_plane_ang": ["Cu–Cu 2.48", "Cu–Cu 2.42", "Cu–Cu 2.40", "Cu–Cu 2.40", "Cu–Cu 2.40", "Cu–Cu 2.39", "Cu–Cu 2.39", "Cu–Cu 2.41", "Cu–Cu 2.46", "Cu–Cu 2.55"]}, "at_the_highest_point_r2SCAN": {"on_the_coarser_mesh_mJ_per_m2": 565, "nearest_inequivalent_atoms": [{"element": "Cu", "height_ang": -1.19, "neighbours_ang": "1 Cu at 2.397, 5 Cu at 2.598, 2 Pd at 2.597, 1 Cu at 2.605, 1 Pd at 2.618, 1 Pd at 3.000, 1 Cu at 3.017", "bader_charge_e": 0.11}, {"element": "Pd", "height_ang": -1.17, "neighbours_ang": "1 Cu at 2.459, 6 Cu at 2.598, 1 Cu at 2.617, 2 Cu at 2.625, 1 Pd at 2.982, 1 Cu at 3.000", "bader_charge_e": -0.36}, {"element": "Pd", "height_ang": 1.06, "neighbours_ang": "1 Cu at 2.459, 6 Cu at 2.598, 1 Cu at 2.617, 2 Cu at 2.625, 1 Pd at 2.982, 1 Cu at 3.000", "bader_charge_e": -0.36}, {"element": "Cu", "height_ang": 1.08, "neighbours_ang": "1 Cu at 2.397, 5 Cu at 2.597, 2 Pd at 2.597, 1 Cu at 2.604, 1 Pd at 2.615, 1 Cu at 3.022, 1 Cu at 3.089", "bader_charge_e": 0.12}, {"element": "Cu", "height_ang": 1.08, "neighbours_ang": "1 Cu at 2.397, 5 Cu at 2.598, 2 Pd at 2.597, 1 Cu at 2.605, 1 Pd at 2.618, 1 Pd at 3.000, 1 Cu at 3.017", "bader_charge_e": 0.11}, {"element": "Cu", "height_ang": 1.17, "neighbours_ang": "1 Pd at 2.459, 2 Cu at 2.532, 1 Pd at 2.543, 4 Cu at 2.598, 2 Pd at 2.599, 1 Cu at 3.089, 1 Cu at 3.157", "bader_charge_e": 0.13}], "cell_ang": [[5.194, 0.0, 0.0], [2.597, 4.498, 0.0], [-0.649, -1.874, 21.385]], "atoms_ang": ["Cu 3.895 3.748 1.043", "Cu 5.194 1.499 1.043", "Cu 6.492 3.748 1.043", "Pd 2.597 1.499 1.044", "Cu 3.895 0.750 3.165", "Cu 2.597 2.998 3.165", "Cu 1.298 0.750 3.164", "Pd 5.194 2.998 3.165", "Cu 6.492 2.249 5.282", "Cu 2.597 0.000 5.284", "Cu 3.895 2.249 5.283", "Pd 5.194 0.000 5.290", "Cu 3.895 3.748 7.417", "Cu 5.194 1.499 7.408", "Cu 6.492 3.748 7.407", "Pd 2.597 1.499 7.393", "Cu 3.895 0.750 9.447", "Cu 2.597 2.998 9.536", "Cu 1.298 0.750 9.539", "Pd 5.194 2.998 9.562", "Cu 5.843 3.373 11.903", "Cu 1.948 1.124 11.815", "Cu 3.246 3.373 11.812", "Pd 4.544 1.124 11.789", "Cu 0.649 0.375 13.934", "Cu 4.544 2.624 13.943", "Cu 3.246 0.375 13.944", "Pd 1.948 2.624 13.957", "Cu 3.246 1.874 16.069", "Cu 4.544 -0.375 16.067", "Cu 5.843 1.874 16.067", "Pd 1.948 -0.375 16.061", "Cu 3.246 -1.124 18.186", "Cu 1.948 1.124 18.186", "Cu 0.649 -1.124 18.187", "Pd 4.544 1.124 18.186", "Cu 0.649 0.375 20.308", "Cu 4.544 2.624 20.307", "Cu 3.246 0.375 20.308", "Pd 1.948 2.624 20.306"]}}, "free_path": {"highest_energy_mJ_per_m2": {"r2SCAN": 264, "PBEsol": 275, "RPBE": 222, "LDA": 291}, "agreement": "The methods agree on the sign. They span 69, or 26% of their mean size.", "its_share_of_the_vector": 0.72, "curve_r2SCAN": {"share_of_the_vector": [0.1, 0.2, 0.3, 0.4, 0.5, 0.6, 0.7, 0.72, 0.8, 0.9, 1.0], "energy_mJ_per_m2": [58.9, 153, 183, 142, 120, 193, 262, 264, 223, 100, 26.2], "restoring_stress_GPa": [3.88, 2.8, -0.44, -2.02, 1.05, 3.79, 0.96, 0.03, -3.61, -4.9, 0.0], "expansion_along_the_normal_ang": [0.02, 0.05, 0.06, 0.04, 0.02, 0.04, 0.06, 0.06, 0.05, 0.02, 0.0], "move_to_the_side_ang": [-0.07, -0.25, -0.45, -0.64, -0.72, -0.61, -0.38, -0.33, -0.14, 0.05, 0.13], "shortest_distance_across_the_plane_ang": ["Cu–Cu 2.51", "Cu–Cu 2.50", "Cu–Cu 2.51", "Cu–Cu 2.51", "Cu–Cu 2.56", "Cu–Cu 2.49", "Cu–Cu 2.49", "Cu–Cu 2.49", "Cu–Cu 2.46", "Cu–Cu 2.47", "Cu–Cu 2.56"]}, "at_the_highest_point_r2SCAN": {"on_the_coarser_mesh_mJ_per_m2": 263, "nearest_inequivalent_atoms": [{"element": "Pd", "height_ang": -1.11, "neighbours_ang": "1 Cu at 2.550, 4 Cu at 2.572, 1 Cu at 2.589, 2 Cu at 2.598, 1 Cu at 2.607, 1 Cu at 2.622, 1 Pd at 2.651, 1 Cu at 3.097", "bader_charge_e": -0.36}, {"element": "Cu", "height_ang": -1.07, "neighbours_ang": "1 Pd at 2.550, 1 Cu at 2.557, 1 Cu at 2.571, 1 Pd at 2.572, 1 Pd at 2.581, 3 Cu at 2.598, 1 Cu at 2.607, 1 Cu at 2.622, 1 Pd at 2.622, 1 Cu at 3.064", "bader_charge_e": 0.13}, {"element": "Cu", "height_ang": -1.05, "neighbours_ang": "1 Cu at 2.485, 1 Cu at 2.497, 1 Cu at 2.556, 1 Cu at 2.571, 2 Pd at 2.598, 2 Cu at 2.605, 1 Pd at 2.621, 1 Cu at 2.622, 1 Cu at 2.638, 1 Pd at 3.097", "bader_charge_e": 0.1}, {"element": "Cu", "height_ang": -1.04, "neighbours_ang": "1 Cu at 2.485, 1 Cu at 2.513, 1 Cu at 2.556, 1 Pd at 2.589, 2 Cu at 2.597, 1 Pd at 2.607, 1 Pd at 2.615, 1 Cu at 2.623, 1 Cu at 2.633, 1 Cu at 2.638, 1 Cu at 3.064", "bader_charge_e": 0.11}, {"element": "Cu", "height_ang": 1.08, "neighbours_ang": "1 Cu at 2.485, 1 Cu at 2.513, 1 Cu at 2.556, 1 Pd at 2.589, 2 Cu at 2.597, 1 Pd at 2.607, 1 Pd at 2.615, 1 Cu at 2.623, 1 Cu at 2.632, 1 Cu at 2.638, 1 Cu at 3.064", "bader_charge_e": 0.11}, {"element": "Cu", "height_ang": 1.09, "neighbours_ang": "1 Cu at 2.485, 1 Cu at 2.497, 1 Cu at 2.556, 1 Cu at 2.572, 2 Pd at 2.598, 2 Cu at 2.605, 1 Pd at 2.621, 1 Cu at 2.622, 1 Cu at 2.638, 1 Pd at 3.097", "bader_charge_e": 0.1}], "cell_ang": [[5.194, 0.0, 0.0], [2.597, 4.498, 0.0], [-0.647, -1.213, 21.264]], "atoms_ang": ["Cu 3.895 3.748 1.035", "Cu 5.193 1.499 1.035", "Cu 6.490 3.747 1.035", "Pd 2.597 1.499 1.034", "Cu 3.893 0.748 3.155", "Cu 2.594 2.997 3.155", "Cu 1.297 0.749 3.153", "Pd 5.191 2.997 3.160", "Cu 6.489 2.247 5.278", "Cu 2.594 -0.002 5.278", "Cu 3.886 2.244 5.278", "Pd 5.193 0.000 5.272", "Cu 3.879 3.739 7.392", "Cu 5.179 1.491 7.390", "Cu 6.490 3.747 7.383", "Pd 2.579 1.489 7.411", "Cu 3.871 0.736 9.515", "Cu 2.588 2.994 9.550", "Cu 1.249 0.721 9.535", "Pd 5.194 2.999 9.474", "Cu 3.272 -0.450 11.699", "Cu 1.957 1.790 11.663", "Cu 0.700 -0.435 11.679", "Pd 4.545 1.784 11.739", "Cu 0.667 1.045 13.822", "Cu 4.561 3.293 13.823", "Cu 3.249 1.036 13.830", "Pd 1.967 3.294 13.802", "Cu 3.250 2.536 15.935", "Cu 4.549 0.287 15.935", "Cu 5.853 2.540 15.936", "Pd 1.950 0.286 15.941", "Cu 3.250 -0.463 18.058", "Cu 1.951 1.786 18.058", "Cu 0.652 -0.463 18.061", "Pd 4.548 1.786 18.053", "Cu 0.651 1.036 20.178", "Cu 4.546 3.284 20.178", "Cu 3.249 1.036 20.178", "Pd 1.949 3.284 20.179"]}}, "energy_at_the_straight_path's_end_mJ_per_m2": {"r2SCAN": 41.1, "PBEsol": 41.8, "RPBE": 33.3, "LDA": 45.3}, "perfect_crystal_r2SCAN": {"space_group": "Pm-3m (221)", "unstrained_cell_to_which_the_indices_refer": {"a_ang": 3.672, "b_ang": 3.672, "c_ang": 3.672, "alpha": 90.0, "beta": 90.0, "gamma": 90.0}, "bulk_modulus_at_fixed_shape_and_sites_GPa": 168, "atoms": [{"element": "Cu", "neighbours_ang": "8 Cu at 2.597, 4 Pd at 2.597", "bader_charge_e": 0.13}, {"element": "Pd", "neighbours_ang": "12 Cu at 2.597", "bader_charge_e": -0.39}]}, "run_times": ["r²SCAN relaxation of the perfect crystal, in the DFT code (4 atoms): 22 s on 8 vCPUs (AMD EPYC).", "a search of paths of slip on the learned potential PET-MAD (24 atoms): 28 s on 16 vCPUs (AMD EPYC).", "r²SCAN single points of the perfect crystal, in the DFT code (40 atoms): 520 s on 8 vCPUs (AMD EPYC).", "r²SCAN relaxations and single points along a slip, in the DFT code, 22 runs (40 atoms): 341 to 1,370 s each on 16 vCPUs (AMD EPYC, AMD EPYC 9755, Intel Xeon, Intel Xeon 6975P-C, Intel Xeon Platinum 8259CL, Intel Xeon Platinum 8488C).", "PBEsol search for the perfect crystal's volume, in the DFT code (4 atoms): 15 s on 8 vCPUs (Intel Xeon).", "PBEsol single points on r²SCAN's structures, in the DFT code (40 atoms): 1,267 s on 16 vCPUs (Intel Xeon).", "RPBE search for the perfect crystal's volume, in the DFT code (4 atoms): 21 s on 8 vCPUs (Intel Xeon).", "RPBE single points on r²SCAN's structures, in the DFT code (40 atoms): 961 s on 16 vCPUs (Intel Xeon).", "LDA search for the perfect crystal's volume, in the DFT code (4 atoms): 13 s on 8 vCPUs (Intel Xeon).", "LDA single points on r²SCAN's structures, in the DFT code (40 atoms): 803 s on 16 vCPUs (Intel Xeon)."]}